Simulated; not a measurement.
{"subject": "Diffusion of Ag along the Σ11 (113)[1-10] symmetric tilt boundary of Ir (fcc)", "series": ["Solutes and the host's own atoms diffusing along the Σ11 (113)[1-10] symmetric tilt boundary of Ir (fcc), in which the moving element changes", "Diffusion of Ag along grain boundaries of Ir (fcc), in which the boundary changes", "Diffusion of Ag along the Σ11 (113)[1-10] symmetric tilt boundary of metals, in which the host changes"], "method": "Plane-wave PAW r²SCAN, at a cutoff of 570 eV, with no spin–orbit coupling, zero-point energy, tunnelling or entropy. The periodic cell has 154 sites and one defect, 9.0 Å from its images. Its size is fixed, as are the atoms at its second boundary, 12.9 Å away. The perfect crystal's cell has 108 sites, and meshes that are about as dense. A learned potential proposed the defect's forms and the hops between them, some of several atoms at once, within about 4.5 Å of the boundary. An optimiser of ours then relaxed on r²SCAN's forces the forms that might be lowest, and the forms and saddles of the lowest routes, aiming at 0.03 eV/Å, on 4 k-points and with a Gaussian smearing of 0.25 eV. Those runs had no spin. It passed by those of the host's hops that the potential, corrected by the case's DFT results, put about 0.3 eV or more under their route's top. Hops in which atoms pass from site to site in a ring round the cell were left out. Each relaxed hop was traced from end to end, in steps that move no atom by more than about 1 Å, so a short one may have no points but its ends and its top. No frequencies were calculated. Each energy is a single point on 28 k-points, with a search for lower electronic states, extrapolated from a smearing of 0.15 eV. There the program solves a few k-points and interpolates to the rest, and the search's trials take a coarser mesh. The other methods are such single points on r²SCAN's deciding structures, on 28 k-points, scaled to their own volume of Ir: PBEsol (330 eV, lengths × 0.9959) and RPBE (330 eV, lengths × 1.011). Lengths, charges and moments are r²SCAN's. A route is a chain of hops that carries Ag on without end, at least partly along the named direction, and its migration barrier is its highest point over that defect's lowest form. A guest and its vacancy or extra atom travel together, within about half the cell's width, so routes on which they part are left out. Each activation energy counts from the lowest state in its own cell, so where the boundary binds the mover it can have a higher one than the crystal and still carry more. An activation energy adds the cost of forming that defect from the lowest state of Ag in the same cell, with the host's atoms taken from or given to the perfect crystal.", "known_errors": "In random cases without a gap, a second search, twice as hard and on another potential, changed the easiest direction's value by 0.03 eV on average (2% of the mean value), and by over 0.1 eV in 4 of 32, and the other direction's by 0.02 eV on average (1% of the mean value), and by over 0.1 eV in 3 of 32. In tests, mostly of metals' grain boundaries, a new search in a cell of about twice the area changed the easiest direction's value by 0.15 eV on average (8% of the mean value), and by over 0.1 eV in 7 of 12, and the other direction's by 0.13 eV on average (6% of the mean value), and by over 0.1 eV in 3 of 11. One ordered boundary or interface at 0 K isn't a real one, which is more disordered and has many routes.", "lab_check": "This sort missed its lab check, of activation energies in metals. Differences between guests in one metal were off by 0.41 eV, or 148% of their measured size. Differences between metals' self-diffusion were off by 0.50 eV, or 54% of their measured size. Most guests' measurements are of the triple product, which includes segregation, and were compared with the route's top over the guest in the perfect crystal. The median of three of our higher-energy boundaries stood for a polycrystal. Each was taken in its easiest direction, though a real polycrystal needs the harder ones too.", "clean_boundary": {"method": "r²SCAN", "crystal": "fcc", "sigma": 11, "disorientation_deg": 50.48, "energy_J_m2": 0.605, "excess_volume_A": 0.13, "work_of_separation_J_m2": 5.66, "roomiest_hole_radius_A": 2.08, "roomiest_hole_radius_in_the_bulk_A": 1.92, "repeat_in_coincidence_cells": 1, "found_by": "A search of 2,755 trials on interatomic potentials, ranked by the learned PET-MAD, varied the grains' slide, the boundary's number of atoms and its repeat, at the crystal's composition. r²SCAN relaxed the lowest candidates, and this is the lowest of those that ended soundly, or the simplest that ties with it."}, "in_the_perfect_crystal": [{"defect": "Ag on a site", "searched": {"PET-MAD": {"starts": 5, "forms": 1}, "r²SCAN": {"forms": 1}}, "forms": [{"form": "A", "Ag": {"neighbours_A": {"Ir": [2.76, 2.76, 2.76, 2.76, 2.76, 2.76, 2.76, 2.76, 2.76, 2.76, 2.76, 2.76]}, "next_atom_beyond_those_A": 3.83, "Voronoi_volume_A3": 14.8, "from_the_nearest_Ir_site_A": 0.0, "Bader_charge_e": 0.2}, "over_the_lowest_form_eV": {"r²SCAN": 0.0}}], "lowest_form_over_the_lowest_state_of_Ag_here_eV": {"r²SCAN": 0.0, "PBEsol": 0.0, "RPBE": 0.0}}, {"defect": "Ag in place of Ir, with one Ir vacancy", "searched": {"PET-MAD": {"starts": 20, "forms": 4, "paths": 9}, "r²SCAN": {"forms": 3, "paths": 2, "further_tops_looked_at": 1}}, "forms": [{"form": "A", "Ag": {"neighbours_A": {"Ir": [2.71, 2.71, 2.71, 2.71, 2.75, 2.75, 2.81, 2.81, 2.81, 2.81, 2.88]}, "next_atom_beyond_those_A": 3.7, "Voronoi_volume_A3": 16.3, "from_the_nearest_Ir_site_A": 0.14, "Bader_charge_e": 0.2}, "emptiest_Ir_site_before_it_was_emptied": {"neighbours_A": {"Ir": [2.72, 2.72, 2.72, 2.72, 2.72, 2.72, 2.72, 2.72, 2.72, 2.72, 2.72, 2.72]}, "next_atom_beyond_those_A": 3.84, "Voronoi_volume_A3": 14.2}, "nearest_atom_to_that_site_now_A": 2.57, "Ag_to_that_A": 2.57, "over_the_lowest_form_eV": {"r²SCAN": 0.0}}, {"form": "B", "Ag": {"neighbours_A": {"Ir": [2.75, 2.75, 2.75, 2.76, 2.76, 2.76, 2.76, 2.77, 2.77, 2.77, 2.77, 2.77]}, "next_atom_beyond_those_A": 3.82, "Voronoi_volume_A3": 14.9, "from_the_nearest_Ir_site_A": 0.01, "Bader_charge_e": 0.2}, "emptiest_Ir_site_before_it_was_emptied": {"neighbours_A": {"Ir": [2.72, 2.72, 2.72, 2.72, 2.72, 2.72, 2.72, 2.72, 2.72, 2.72, 2.72, 2.72]}, "next_atom_beyond_those_A": 3.84, "Voronoi_volume_A3": 14.2}, "nearest_atom_to_that_site_now_A": 2.64, "Ag_to_that_A": 4.7, "over_the_lowest_form_eV": {"r²SCAN": 0.16}}], "lowest_form_over_the_lowest_state_of_Ag_here_eV": {"r²SCAN": 1.46, "PBEsol": 1.69, "RPBE": 1.36}, "main_hops": [{"hop": 1, "between_forms": ["A", "A"], "atoms_that_move_A": [["Ag", 2.43]], "Ag_at_the_top": {"neighbours_A": {"Ir": [2.52, 2.52, 2.52, 2.52, 3.0, 3.0, 3.0, 3.0]}, "next_atom_beyond_those_A": 3.57, "Voronoi_volume_A3": 18.4, "Bader_charge_e": 0.22}, "top_over_its_two_ends_eV": {"r²SCAN": [1.09, 1.09]}, "top_over_the_lowest_form_eV": {"r²SCAN": 1.09}}, {"hop": 2, "between_forms": ["A", "B"], "atoms_that_move_A": [["Ir", 2.6]], "Ir_at_the_top": {"neighbours_A": {"Ir": [2.47, 2.49, 2.49, 2.5, 2.87, 2.93, 2.94, 2.94]}, "next_atom_beyond_those_A": 3.47, "Voronoi_volume_A3": 17.7, "Bader_charge_e": 0.08}, "top_over_its_two_ends_eV": {"r²SCAN": [2.58, 2.42]}, "top_over_the_lowest_form_eV": {"r²SCAN": 2.58}}], "lowest_route_in_any_direction": {"hops_in_a_repeat": 7, "repeat_A": 2.72, "highest_hop": 2, "migration_barrier_eV": {"r²SCAN": 2.58, "PBEsol": 2.72, "RPBE": 2.42}}}, {"defect": "Ag as an interstitial, or on a site beside an interstitial Ir atom", "not_calculated": "The learned potential put this defect's forms, and any routes that it found, over 1 eV above another's."}], "at_the_boundary": [{"defect": "Ag on a site", "searched": {"PET-MAD": {"starts": 20, "forms": 4}, "r²SCAN": {"forms": 2}}, "forms": [{"form": "A", "Ag": {"height_A": 0.0, "neighbours_A": {"Ir": [2.77, 2.77, 2.78, 2.78, 2.78, 2.78, 2.78, 2.78, 2.83, 2.83, 2.84, 2.84]}, "next_atom_beyond_those_A": 3.84, "Voronoi_volume_A3": 15.7, "from_the_nearest_Ir_site_A": 0.06, "Bader_charge_e": 0.21}, "over_the_lowest_form_eV": {"r²SCAN": 0.0}}], "lowest_form_over_the_lowest_state_of_Ag_here_eV": {"r²SCAN": 0.0, "PBEsol": 0.0, "RPBE": 0.0}}, {"defect": "Ag in place of Ir, with one Ir vacancy", "searched": {"PET-MAD": {"starts": 103, "forms": 86, "paths": 339}, "r²SCAN": {"forms": 11, "paths": 9, "further_tops_looked_at": 5}}, "forms": [{"form": "A", "Ag": {"height_A": 0.87, "neighbours_A": {"Ir": [2.68, 2.72, 2.72, 2.77, 2.77, 2.82, 2.83, 2.91, 3.04, 3.04]}, "next_atom_beyond_those_A": 3.44, "Voronoi_volume_A3": 18.4, "from_the_nearest_Ir_site_A": 0.43, "Bader_charge_e": 0.26}, "emptiest_Ir_site_before_it_was_emptied": {"height_A": 1.29, "neighbours_A": {"Ir": [2.58, 2.67, 2.67, 2.67, 2.67, 2.68, 2.72, 2.72, 2.76, 2.76, 2.8]}, "next_atom_beyond_those_A": 3.75, "Voronoi_volume_A3": 14.6}, "nearest_atom_to_that_site_now_A": 2.16, "Ag_to_that_A": 2.16, "over_the_lowest_form_eV": {"r²SCAN": 0.0}}, {"form": "B", "Ag": {"height_A": 1.26, "neighbours_A": {"Ir": [2.59, 2.66, 2.68, 2.74, 2.75, 2.8, 2.8, 2.82, 2.87, 2.93]}, "next_atom_beyond_those_A": 3.52, "Voronoi_volume_A3": 17.0, "from_the_nearest_Ir_site_A": 0.19, "Bader_charge_e": 0.2}, "emptiest_Ir_site_before_it_was_emptied": {"height_A": 1.29, "neighbours_A": {"Ir": [2.58, 2.67, 2.67, 2.67, 2.67, 2.68, 2.72, 2.72, 2.76, 2.76, 2.8]}, "next_atom_beyond_those_A": 3.75, "Voronoi_volume_A3": 14.6}, "nearest_atom_to_that_site_now_A": 2.5, "Ag_to_that_A": 2.53, "over_the_lowest_form_eV": {"r²SCAN": 0.38}}, {"form": "C", "Ag": {"height_A": 0.06, "neighbours_A": {"Ir": [2.73, 2.73, 2.75, 2.77, 2.78, 2.79, 2.8, 2.81, 2.82, 2.83, 2.87]}, "next_atom_beyond_those_A": 3.79, "Voronoi_volume_A3": 16.7, "from_the_nearest_Ir_site_A": 0.08, "Bader_charge_e": 0.19}, "emptiest_Ir_site_before_it_was_emptied": {"height_A": 1.29, "neighbours_A": {"Ir": [2.58, 2.67, 2.67, 2.67, 2.67, 2.68, 2.72, 2.72, 2.76, 2.76, 2.8]}, "next_atom_beyond_those_A": 3.75, "Voronoi_volume_A3": 14.6}, "nearest_atom_to_that_site_now_A": 2.54, "Ag_to_that_A": 2.7, "over_the_lowest_form_eV": {"r²SCAN": 0.4}}, {"form": "D", "Ag": {"height_A": 1.26, "neighbours_A": {"Ir": [2.6, 2.72, 2.74, 2.75, 2.75, 2.76, 2.77, 2.8, 2.8, 2.81, 2.83]}, "next_atom_beyond_those_A": 3.7, "Voronoi_volume_A3": 15.5, "from_the_nearest_Ir_site_A": 0.05, "Bader_charge_e": 0.2}, "emptiest_Ir_site_before_it_was_emptied": {"height_A": 1.29, "neighbours_A": {"Ir": [2.58, 2.67, 2.67, 2.67, 2.67, 2.68, 2.72, 2.72, 2.76, 2.76, 2.8]}, "next_atom_beyond_those_A": 3.75, "Voronoi_volume_A3": 14.6}, "nearest_atom_to_that_site_now_A": 2.5, "Ag_to_that_A": 5.43, "over_the_lowest_form_eV": {"r²SCAN": 0.61}}, {"form": "E", "Ag": {"height_A": 1.24, "neighbours_A": {"Ir": [2.59, 2.72, 2.73, 2.74, 2.75, 2.75, 2.76, 2.77, 2.8, 2.8, 2.8]}, "next_atom_beyond_those_A": 3.71, "Voronoi_volume_A3": 15.3, "from_the_nearest_Ir_site_A": 0.06, "Bader_charge_e": 0.18}, "emptiest_Ir_site_before_it_was_emptied": {"height_A": 1.29, "neighbours_A": {"Ir": [2.58, 2.67, 2.67, 2.67, 2.67, 2.68, 2.72, 2.72, 2.76, 2.76, 2.8]}, "next_atom_beyond_those_A": 3.75, "Voronoi_volume_A3": 14.6}, "nearest_atom_to_that_site_now_A": 2.5, "Ag_to_that_A": 3.71, "over_the_lowest_form_eV": {"r²SCAN": 0.69}}, {"form": "F", "Ag": {"height_A": 1.2, "neighbours_A": {"Ir": [2.57, 2.71, 2.71, 2.72, 2.75, 2.76, 2.79, 2.81, 2.83, 2.86]}, "next_atom_beyond_those_A": 3.59, "Voronoi_volume_A3": 16.7, "from_the_nearest_Ir_site_A": 0.13, "Bader_charge_e": 0.19}, "emptiest_Ir_site_before_it_was_emptied": {"height_A": 0.0, "neighbours_A": {"Ir": [2.72, 2.72, 2.74, 2.74, 2.74, 2.74, 2.76, 2.76, 2.76, 2.76, 2.8, 2.8]}, "next_atom_beyond_those_A": 3.9, "Voronoi_volume_A3": 15.0}, "nearest_atom_to_that_site_now_A": 2.63, "Ag_to_that_A": 2.63, "over_the_lowest_form_eV": {"r²SCAN": 0.72}}, {"form": "G", "Ag": {"height_A": 1.25, "neighbours_A": {"Ir": [2.6, 2.73, 2.73, 2.74, 2.75, 2.76, 2.77, 2.77, 2.8, 2.8, 2.81]}, "next_atom_beyond_those_A": 3.72, "Voronoi_volume_A3": 15.4, "from_the_nearest_Ir_site_A": 0.05, "Bader_charge_e": 0.19}, "emptiest_Ir_site_before_it_was_emptied": {"height_A": 0.0, "neighbours_A": {"Ir": [2.72, 2.72, 2.74, 2.74, 2.74, 2.74, 2.76, 2.76, 2.76, 2.76, 2.8, 2.8]}, "next_atom_beyond_those_A": 3.9, "Voronoi_volume_A3": 15.0}, "nearest_atom_to_that_site_now_A": 2.68, "Ag_to_that_A": 4.74, "over_the_lowest_form_eV": {"r²SCAN": 0.81}}], "lowest_form_over_the_lowest_state_of_Ag_here_eV": {"r²SCAN": 1.02, "PBEsol": 1.27, "RPBE": 0.95}, "main_hops": [{"hop": 1, "between_forms": ["B", "B"], "atoms_that_move_A": [["Ag", 2.35]], "Ag_at_the_top": {"height_A": 1.05, "neighbours_A": {"Ir": [2.53, 2.57, 2.62, 2.65, 2.76, 2.89, 3.01, 3.03, 3.15]}, "next_atom_beyond_those_A": 3.48, "Voronoi_volume_A3": 18.3, "Bader_charge_e": 0.21}, "top_over_its_two_ends_eV": {"r²SCAN": [0.25, 0.25]}, "top_over_the_lowest_form_eV": {"r²SCAN": 0.64}}, {"hop": 2, "between_forms": ["E", "B"], "atoms_that_move_A": [["Ir", 2.41]], "Ir_at_the_top": {"height_A": 0.1, "neighbours_A": {"Ir": [2.5, 2.56, 2.59, 2.79, 2.86, 3.05], "Ag": [2.93]}, "next_atom_beyond_those_A": 3.24, "Voronoi_volume_A3": 18.6, "Bader_charge_e": 0.08}, "top_over_its_two_ends_eV": {"r²SCAN": [1.05, 1.35]}, "top_over_the_lowest_form_eV": {"r²SCAN": 1.74}}, {"hop": 3, "between_forms": ["F", "C"], "atoms_that_move_A": [["Ag", 2.57]], "Ag_at_the_top": {"height_A": 0.74, "neighbours_A": {"Ir": [2.48, 2.49, 2.52, 2.6, 2.89, 2.94, 2.97]}, "next_atom_beyond_those_A": 3.4, "Voronoi_volume_A3": 18.8, "Bader_charge_e": 0.21}, "top_over_its_two_ends_eV": {"r²SCAN": [1.02, 1.35]}, "top_over_the_lowest_form_eV": {"r²SCAN": 1.75}}, {"hop": 4, "between_forms": ["A", "E"], "atoms_that_move_A": [["Ir", 2.66]], "Ir_at_the_top": {"height_A": 1.05, "neighbours_A": {"Ir": [2.48, 2.56, 2.58, 2.72, 2.77, 2.89, 3.02], "Ag": [2.56]}, "next_atom_beyond_those_A": 3.29, "Voronoi_volume_A3": 17.4, "Bader_charge_e": 0.03}, "top_over_its_two_ends_eV": {"r²SCAN": [1.75, 1.05]}, "top_over_the_lowest_form_eV": {"r²SCAN": 1.75}}, {"hop": 5, "between_forms": ["G", "B"], "atoms_that_move_A": [["Ir", 2.67]], "Ir_at_the_top": {"height_A": 0.76, "neighbours_A": {"Ir": [2.42, 2.42, 2.46, 2.63, 2.8, 2.86, 2.87]}, "next_atom_beyond_those_A": 3.39, "Voronoi_volume_A3": 18.0, "Bader_charge_e": 0.06}, "top_over_its_two_ends_eV": {"r²SCAN": [1.81, 2.24]}, "top_over_the_lowest_form_eV": {"r²SCAN": 2.62}}, {"hop": 6, "between_forms": ["D", "G"], "atoms_that_move_A": [["Ir", 2.76]], "Ir_at_the_top": {"height_A": 0.72, "neighbours_A": {"Ir": [2.39, 2.49, 2.49]}, "next_atom_beyond_those_A": 2.8, "Voronoi_volume_A3": 18.5, "Bader_charge_e": 0.11}, "top_over_its_two_ends_eV": {"r²SCAN": [2.14, 1.93]}, "top_over_the_lowest_form_eV": {"r²SCAN": 2.74}}], "lowest_route_along_[1-10]": {"hops_in_a_repeat": 5, "repeat_A": {"[1-10]": 2.72, "[33-2]": 0.0}, "highest_hop": 4, "migration_barrier_eV": {"r²SCAN": 1.75, "PBEsol": 1.75, "RPBE": 1.66}}, "lowest_route_along_[33-2]": {"hops_in_a_repeat": 12, "repeat_A": {"[1-10]": 1.36, "[33-2]": 4.51}, "highest_hop": 6, "migration_barrier_eV": {"r²SCAN": 2.74, "PBEsol": 2.82, "RPBE": 2.57}}}, {"defect": "Ag as an interstitial, or on a site beside an interstitial Ir atom", "not_calculated": "The learned potential put this defect's forms, and any routes that it found, over 1 eV above another's."}], "result": {"in the perfect crystal": {"carried_in_r²SCAN_by": "Ag in place of Ir, with one Ir vacancy", "activation_energy_eV": {"r²SCAN": 4.04, "PBEsol": 4.41, "RPBE": 3.78}}, "along [1-10]": {"carried_in_r²SCAN_by": "Ag in place of Ir, with one Ir vacancy", "activation_energy_eV": {"r²SCAN": 2.77, "PBEsol": 3.02, "RPBE": 2.61}}, "along [33-2]": {"carried_in_r²SCAN_by": "Ag in place of Ir, with one Ir vacancy", "activation_energy_eV": {"r²SCAN": 3.76, "PBEsol": 4.09, "RPBE": 3.52}}, "segregation_energy_eV_negative_if_bound": {"r²SCAN": -0.44, "PBEsol": -0.43, "RPBE": -0.43}, "easiest_top_over_the_lowest_state_in_the_perfect_crystal_eV": {"r²SCAN": 2.33, "PBEsol": 2.59, "RPBE": 2.18}, "easiest_direction_less_the_perfect_crystal_eV": {"r²SCAN": -1.27, "PBEsol": -1.39, "RPBE": -1.17}, "agreement": "The methods agree on the sign. In r²SCAN, PBEsol and RPBE the activation energy is lower along the boundary. They span 0.22 eV, or 16% of the largest.", "with_the_segregation_energy_counted": {"about": "That difference plus the segregation energy is the change in the activation energy of the flux of Ag, while it's dilute and in equilibrium with the perfect crystal. A strongly bound one soon fills its sites, and then gains less.", "easiest_direction_less_the_perfect_crystal_eV": {"r²SCAN": -1.71, "PBEsol": -1.82, "RPBE": -1.6}, "agreement": "The methods agree on the sign. In r²SCAN, PBEsol and RPBE that flux has a lower activation energy along the boundary. They span 0.22 eV, or 12% of the largest."}, "log10_rates": {"about": "The common logarithm of (kT/h) exp(−E/kT), per second, with that activation energy as E. The prefactor is assumed, and entropies and correlation are left out, so it may be off by a few powers of ten.", "at_100_C": {"easiest direction": {"r²SCAN": -24.5, "PBEsol": -27.9, "RPBE": -22.4, "spread": 5.5}, "perfect crystal": {"r²SCAN": -41.7, "PBEsol": -46.7, "RPBE": -38.2, "spread": 8.5}}, "at_400_C": {"easiest direction": {"r²SCAN": -7.6, "PBEsol": -9.5, "RPBE": -6.4, "spread": 3.1}, "perfect crystal": {"r²SCAN": -17.1, "PBEsol": -19.9, "RPBE": -15.2, "spread": 4.7}}}}, "structures": {"of": "Ag in place of Ir, with one Ir vacancy, at the boundary, relaxed in r²SCAN", "cell_A": [[9.5158, -4.5086, 0.0], [0.0, 9.0173, 0.0], [0.0, 0.0, 25.7641]], "boundary_at_z_A": 12.88, "symbols": "Ir Ir Ir Ir Ir Ir Ir Ir Ir Ir Ir Ir Ir Ir Ir Ir Ir Ir Ir Ir Ir Ir Ir Ir Ir Ir Ir Ir Ir Ir Ir Ir Ir Ir Ir Ir Ir Ir Ir Ir Ir Ir Ir Ir Ir Ir Ir Ir Ir Ir Ir Ir Ir Ir Ir Ir Ir Ir Ir Ir Ir Ir Ir Ir Ir Ir Ir Ir Ir Ir Ir Ir Ir Ir Ir Ir Ir Ir Ir Ir Ir Ir Ir Ir Ir Ir Ir Ir Ir Ir Ir Ir Ir Ir Ir Ir Ir Ir Ir Ir Ir Ir Ir Ir Ir Ir Ir Ir Ir Ir Ir Ir Ir Ir Ir Ir Ir Ir Ir Ir Ir Ir Ir Ir Ir Ir Ir Ir Ir Ir Ir Ir Ir Ir Ir Ir Ir Ir Ir Ir Ir Ir Ir Ir Ir Ir Ir Ir Ir Ir Ir Ir Ag", "lowest_form_A": [[0.68, 2.23, 0.0], [2.04, 0.2, 1.29], [2.04, 0.2, 24.47], [2.04, 6.74, 0.0], [3.4, 4.71, 1.29], [3.4, 4.71, 24.47], [3.4, 2.23, 0.0], [4.76, 0.2, 1.29], [4.76, 0.2, 24.47], [4.76, 6.74, 0.0], [6.12, 4.71, 1.29], [6.12, 4.71, 24.47], [6.12, 2.23, 0.0], [7.48, 0.2, 1.29], [7.48, 0.2, 24.47], [7.48, 6.74, 0.0], [8.84, 4.71, 1.29], [8.84, 4.71, 24.47], [8.84, 2.23, 0.0], [10.2, 0.2, 1.29], [10.2, 0.2, 24.47], [2.04, 2.67, 2.35], [0.68, 0.62, 3.56], [3.4, 3.07, 4.7], [2.04, 1.02, 5.87], [2.04, 3.48, 7.04], [0.69, 1.44, 8.2], [3.4, 3.89, 9.34], [2.04, 1.85, 10.57], [3.43, 2.21, 12.92], [2.04, 1.87, 15.2], [3.38, 3.89, 16.4], [0.69, 1.44, 17.57], [2.04, 3.48, 18.73], [2.04, 1.02, 19.89], [3.4, 3.07, 21.07], [0.68, 0.62, 22.21], [2.04, 2.67, 23.42], [3.4, 7.18, 2.35], [2.04, 5.13, 3.56], [4.76, 7.58, 4.7], [3.4, 5.53, 5.88], [3.4, 7.99, 7.02], [2.04, 5.95, 8.23], [4.76, 8.39, 9.33], [3.4, 6.36, 10.54], [3.42, 8.82, 11.6], [4.74, 6.76, 12.89], [3.42, 8.82, 14.18], [3.38, 6.32, 15.2], [4.76, 8.39, 16.44], [2.04, 5.94, 17.53], [3.4, 7.98, 18.74], [3.4, 5.53, 19.89], [4.76, 7.57, 21.06], [2.04, 5.12, 22.2], [3.4, 7.18, 23.42], [4.76, 2.67, 2.35], [3.4, 0.62, 3.56], [6.11, 3.07, 4.71], [4.76, 1.02, 5.87], [4.76, 3.48, 7.03], [3.4, 1.44, 8.2], [6.12, 3.89, 9.33], [4.74, 1.86, 10.55], [4.77, 4.3, 11.61], [6.13, 2.27, 12.88], [4.74, 4.29, 14.17], [4.74, 1.86, 15.23], [6.11, 3.89, 16.43], [3.39, 1.44, 17.57], [4.76, 3.48, 18.73], [4.76, 1.02, 19.9], [6.11, 3.07, 21.05], [3.4, 0.62, 22.21], [4.76, 2.67, 23.42], [6.12, 7.18, 2.35], [4.76, 5.13, 3.56], [7.48, 7.58, 4.71], [6.12, 5.53, 5.87], [6.12, 7.99, 7.02], [4.76, 5.94, 8.2], [7.48, 8.4, 9.33], [6.12, 6.34, 10.55], [6.12, 8.82, 11.59], [7.48, 6.77, 12.88], [6.12, 8.81, 14.18], [6.12, 6.34, 15.22], [7.49, 8.4, 16.43], [4.76, 5.94, 17.56], [6.12, 7.99, 18.74], [6.12, 5.53, 19.89], [7.49, 7.58, 21.05], [4.76, 5.13, 22.2], [6.12, 7.18, 23.42], [7.48, 2.67, 2.35], [6.12, 0.62, 3.56], [8.84, 3.07, 4.7], [7.48, 1.02, 5.87], [7.48, 3.48, 7.02], [6.11, 1.43, 8.2], [8.84, 3.88, 9.33], [7.47, 1.83, 10.55], [7.48, 4.3, 11.59], [8.86, 2.25, 12.89], [7.48, 4.3, 14.18], [7.48, 1.83, 15.22], [8.84, 3.88, 16.44], [6.11, 1.42, 17.57], [7.48, 3.48, 18.74], [7.48, 1.02, 19.89], [8.84, 3.06, 21.06], [6.12, 0.62, 22.2], [7.48, 2.67, 23.42], [8.84, 7.18, 2.35], [7.48, 5.13, 3.56], [10.2, 7.58, 4.7], [8.84, 5.53, 5.87], [8.84, 7.99, 7.03], [7.48, 5.94, 8.2], [10.2, 8.4, 9.34], [8.85, 6.37, 10.55], [8.82, 8.81, 11.61], [10.18, 6.72, 12.91], [8.87, 8.8, 14.17], [8.86, 6.37, 15.23], [10.22, 8.4, 16.4], [7.48, 5.93, 17.57], [8.84, 7.99, 18.73], [8.84, 5.53, 19.9], [10.2, 7.58, 21.07], [7.48, 5.12, 22.2], [8.84, 7.18, 23.42], [10.2, 2.67, 2.35], [8.84, 0.62, 3.56], [11.56, 3.07, 4.7], [10.2, 1.02, 5.87], [10.2, 3.48, 7.02], [8.84, 1.43, 8.2], [11.56, 3.9, 9.34], [10.19, 1.85, 10.54], [10.18, 4.31, 11.59], [11.56, 2.4, 12.91], [10.18, 4.31, 14.18], [10.22, 1.81, 15.2], [11.56, 3.89, 16.42], [8.84, 1.43, 17.56], [10.2, 3.47, 18.74], [10.2, 1.02, 19.89], [11.56, 3.07, 21.06], [8.84, 0.62, 22.2], [10.2, 2.67, 23.42], [2.04, 4.38, 12.02]], "top_of_the_easiest_route_A": [[0.68, 2.23, 0.0], [2.04, 0.2, 1.29], [2.04, 0.2, 24.47], [2.04, 6.74, 0.0], [3.4, 4.71, 1.29], [3.4, 4.71, 24.47], [3.4, 2.23, 0.0], [4.76, 0.2, 1.29], [4.76, 0.2, 24.47], [4.76, 6.74, 0.0], [6.12, 4.71, 1.29], [6.12, 4.71, 24.47], [6.12, 2.23, 0.0], [7.48, 0.2, 1.29], [7.48, 0.2, 24.47], [7.48, 6.74, 0.0], [8.84, 4.71, 1.29], [8.84, 4.71, 24.47], [8.84, 2.23, 0.0], [10.2, 0.2, 1.29], [10.2, 0.2, 24.47], [2.04, 2.66, 2.35], [0.67, 0.61, 3.56], [3.39, 3.06, 4.7], [2.03, 1.01, 5.87], [2.03, 3.46, 7.04], [0.66, 1.41, 8.19], [3.4, 3.86, 9.32], [2.02, 1.77, 10.52], [3.46, 2.13, 12.84], [2.09, 1.99, 15.14], [3.44, 3.92, 16.44], [0.7, 1.46, 17.56], [2.06, 3.51, 18.73], [2.05, 1.04, 19.9], [3.41, 3.08, 21.07], [0.69, 0.63, 22.2], [2.04, 2.68, 23.42], [3.4, 7.17, 2.35], [2.03, 5.12, 3.56], [4.75, 7.57, 4.7], [3.39, 5.52, 5.87], [3.38, 7.96, 7.02], [2.02, 5.92, 8.22], [4.73, 8.36, 9.33], [3.4, 6.33, 10.53], [3.38, 8.76, 11.6], [4.74, 6.73, 12.91], [3.43, 8.85, 14.18], [3.44, 6.45, 15.32], [4.79, 8.45, 16.45], [2.04, 5.98, 17.56], [3.41, 8.02, 18.75], [3.41, 5.55, 19.9], [4.77, 7.59, 21.07], [2.04, 5.14, 22.2], [3.4, 7.18, 23.42], [4.76, 2.67, 2.35], [3.39, 0.61, 3.56], [6.1, 3.06, 4.71], [4.75, 1.01, 5.87], [4.75, 3.46, 7.03], [3.39, 1.41, 8.19], [6.08, 3.87, 9.36], [4.74, 1.82, 10.55], [4.73, 4.26, 11.76], [6.14, 2.27, 12.9], [3.1, 4.42, 13.93], [4.77, 1.9, 15.22], [6.12, 3.92, 16.42], [3.41, 1.48, 17.58], [4.78, 3.51, 18.74], [4.77, 1.05, 19.9], [6.13, 3.08, 21.07], [3.4, 0.63, 22.21], [4.76, 2.67, 23.42], [6.12, 7.17, 2.34], [4.75, 5.12, 3.56], [7.47, 7.57, 4.7], [6.11, 5.52, 5.87], [6.1, 7.97, 7.02], [4.74, 5.92, 8.2], [7.45, 8.37, 9.33], [6.09, 6.3, 10.56], [6.09, 8.77, 11.6], [7.46, 6.74, 12.9], [6.13, 8.83, 14.18], [6.14, 6.35, 15.23], [7.49, 8.42, 16.44], [4.79, 5.98, 17.56], [6.14, 8.01, 18.75], [6.13, 5.55, 19.9], [7.5, 7.59, 21.05], [4.77, 5.14, 22.2], [6.13, 7.18, 23.42], [7.48, 2.66, 2.35], [6.11, 0.61, 3.56], [8.82, 3.06, 4.7], [7.47, 1.01, 5.87], [7.46, 3.46, 7.02], [6.1, 1.4, 8.2], [8.81, 3.87, 9.34], [7.45, 1.81, 10.55], [7.44, 4.27, 11.62], [8.86, 2.24, 12.9], [7.47, 4.31, 14.19], [7.47, 1.87, 15.22], [8.86, 3.9, 16.43], [6.13, 1.47, 17.58], [7.49, 3.5, 18.74], [7.49, 1.04, 19.9], [8.84, 3.09, 21.05], [6.12, 0.63, 22.2], [7.48, 2.68, 23.42], [8.83, 7.17, 2.34], [7.47, 5.12, 3.56], [10.19, 7.57, 4.7], [8.82, 5.52, 5.87], [8.81, 7.97, 7.02], [7.46, 5.91, 8.2], [10.15, 8.37, 9.3], [8.83, 6.34, 10.55], [8.76, 8.78, 11.61], [10.16, 6.72, 12.89], [8.85, 8.82, 14.17], [8.87, 6.38, 15.22], [10.22, 8.43, 16.42], [7.51, 5.95, 17.57], [8.86, 8.02, 18.74], [8.86, 5.55, 19.89], [10.21, 7.6, 21.06], [7.49, 5.14, 22.2], [8.84, 7.18, 23.42], [10.19, 2.67, 2.35], [8.83, 0.61, 3.56], [11.54, 3.06, 4.7], [10.19, 1.01, 5.87], [10.17, 3.46, 7.02], [8.81, 1.41, 8.2], [11.53, 3.86, 9.34], [10.14, 1.86, 10.52], [10.17, 4.27, 11.61], [11.58, 2.29, 12.95], [10.22, 4.33, 14.18], [10.22, 1.83, 15.22], [11.58, 3.93, 16.43], [8.84, 1.44, 17.57], [10.21, 3.5, 18.74], [10.21, 1.04, 19.89], [11.57, 3.08, 21.07], [8.84, 0.63, 22.21], [10.2, 2.68, 23.42], [1.93, 4.28, 11.66]]}, "run_times": ["search for forms and paths on the learned potential PET-MAD, 13 runs (107 to 154 atoms): 2 to 4,401 s each on 8 vCPUs (AMD EPYC, Intel Xeon).", "search for forms and paths on the learned potential PET-MAD, 2 runs (153 to 155 atoms): 1,117 to 5,083 s each on 16 vCPUs (Intel Xeon).", "force constants on the learned potential PET-MAD, from which DFT's optimiser starts, 10 runs (153 to 154 atoms): 45 to 136 s each on 8 vCPUs (AMD EPYC, Intel Xeon).", "r²SCAN relaxations of forms, paths and saddles in the DFT code, 11 runs (153 to 154 atoms): 26 to 121 s each on one H100.", "r²SCAN single point, with a search for lower electronic states, in the DFT code, 19 runs (107 to 154 atoms): 41 to 97 s each on one H100.", "PBEsol stresses of the perfect crystal, for its lattice, in the DFT code (1 atoms): 5 s on 16 vCPUs (AMD EPYC).", "PBEsol single point, with a search for lower electronic states, in the DFT code, 5 runs (153 to 154 atoms): 26 to 36 s each on one H100.", "RPBE stresses of the perfect crystal, for its lattice, in the DFT code (1 atoms): 5 s on 16 vCPUs (AMD EPYC).", "RPBE single point, with a search for lower electronic states, in the DFT code, 5 runs (153 to 154 atoms): 26 to 32 s each on one H100.", "r²SCAN single point, with a search for lower electronic states, in the DFT code, 2 runs (108 to 154 atoms): 49 to 67 s each on one H200.", "PBEsol single point, with a search for lower electronic states, in the DFT code (154 atoms): 23 s on one H200.", "RPBE single point, with a search for lower electronic states, in the DFT code (154 atoms): 34 s on one H200.", "r²SCAN relaxations of forms, paths and saddles in the DFT code, 5 runs (107 to 108 atoms): 437 to 1,102 s each on 8 vCPUs (AMD EPYC, AMD EPYC 9755, Intel Xeon).", "PBEsol single point, with a search for lower electronic states, in the DFT code, 4 runs (107 to 108 atoms): 218 to 290 s each on 8 vCPUs (AMD EPYC, AMD EPYC 9755).", "RPBE single point, with a search for lower electronic states, in the DFT code, 4 runs (107 to 108 atoms): 215 to 393 s each on 8 vCPUs (AMD EPYC, AMD EPYC 9755)."]}